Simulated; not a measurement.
{"formula": "MgGaF5", "space_group": "P2_12_12_1", "property": "lattice thermal conductivity", "of": {"temperature_K": 300}, "method": {"name": "the phonons' Boltzmann equation with three-phonon, four-phonon and isotope scattering, and wave-like tunnelling between branches, on forces from r²SCAN", "program": "The DFT code, phono3py 4.13 and FourPhonon 1.3, with our own scripts for the force constants", "known_error": "In our test of r²SCAN near 300 K on 44 crystals that are bonded in three dimensions, it lay typically 13% above single crystals' measured values and 50% above polycrystals', and one in ten was off by a factor of 2."}, "notes": ["The crystal is taken as perfectly ordered, and any mixing of its elements on one kind of site, as in a solid solution, would usually lower the conductivity, and greatly if their masses differ widely.", "The conductivity is a mean over directions, for the perfect lattice as it is at 0 K, whether or not that survives to this temperature.", "The force constants were fitted to the forces in 70 randomly displaced supercells, with Born charges found by perturbation theory with r²SCAN.", "The strongest bonds set the cubic forces' share, which says little of a loosely held atom.", "The carriers' medians are weighted by the heat that each mode carries, and that of the free path needn't be the product of the other two. These medians follow whichever modes still carry the heat, so more scattering can raise them.", "Branches are counted from the lowest at each wavevector.", "The phonons' mesh has 189 wavevectors, and a listed mode's share of the heat is that of all its equivalent wavevectors together. The modes nearest Γ also stand for the longer waves that the mesh misses, so their shares, and those of the lowest frequencies, depend on the mesh.", "Tunnelling between branches is in the conductivity, and is left out of the shares of the heat and of the medians.", "An element's sites are numbered in the order in which the structure lists them.", "Wavevectors q are in the reciprocal axes of the conventional cell.", "The remaining notes are on the crystal's structure and ground state.", "The gap of a halide in r²SCAN is typically 25 to 35% too narrow, by our tests."], "structure": {"cell": {"a": 4.717, "b": 5.383, "c": 12.34}, "sites": [["Mg", "4a", 0.2357, 0.1556, 0.1107], ["Ga", "4a", 0.2381, 0.8481, 0.8912], ["F", "4a", 0.059, 0.8383, 0.0466], ["F", "4a", 0.0705, 0.5498, 0.8636], ["F", "4a", 0.0768, 0.5364, 0.6386], ["F", "4a", 0.0969, 0.1158, 0.2575], ["F", "4a", 0.0948, 0.8577, 0.4519]], "relaxed_in": "r²SCAN", "starting_structure": "a guess, made by putting other elements into another crystal's structure, and relaxing or resizing it with learned potentials"}, "values": {"conductivity_W_per_m_K": 4.0, "conductivity_by_axis_W_per_m_K": {"a": 4.6, "b": 4.7, "c": 2.6}, "isotopically_pure_conductivity_W_per_m_K": 4.0, "conductivity_in_100_nm_grains_W_per_m_K": 3.1, "conductivity_by_axis_within_one_100_nm_grain_W_per_m_K": {"a": 3.6, "b": 3.7, "c": 2.1}, "frequency_below_which_heat_is_carried_in_100_nm_grains_cm-1": {"50%": 69, "90%": 174}, "percent_of_heat_by_the_lowest_three_branches_in_100_nm_grains": 60, "lattice_thermal_diffusivity_mm2_per_s": 1.3, "isochoric_heat_capacity_MJ_per_m3_K": 3.0, "heat_carriers": {"median_free_path_nm": 24, "median_speed_km_per_s": 2.9, "median_lifetime_ps": 6.2, "percent_of_heat_capacity_that_carries_half_the_heat": 0.77}, "frequency_below_which_heat_is_carried_cm-1": {"50%": 62, "90%": 135}, "percent_of_heat_by_frequency_cm-1": {"0 to 25": 9, "25 to 50": 30, "50 to 75": 26, "75 to 100": 19, "100 to 125": 4, "125 to 150": 3, "150 to 175": 1, "175 to 200": 1, "200 to 225": 1, "225 to 250": 1, "over 250": 5}, "percent_of_heat_by_branch": {"1": 27, "2": 24, "3": 16, "4": 8, "5": 10, "6": 1, "7 to 84": 14}, "modes_that_carry_the_most_heat": [{"branch": 3, "at": "q = (1/9, 0, 0)", "equivalent_wavevectors": 2, "frequency_cm-1": 41, "speed_km_per_s": 5.1, "lifetime_ps": 21, "percent_of_heat": 3.6}, {"branch": 1, "at": "q = (1/9, 1/7, 1/3)", "equivalent_wavevectors": 8, "frequency_cm-1": 40, "speed_km_per_s": 2.8, "lifetime_ps": 17, "percent_of_heat": 3.2}, {"branch": 3, "at": "q = (0, 1/7, 0)", "equivalent_wavevectors": 2, "frequency_cm-1": 49, "speed_km_per_s": 5.4, "lifetime_ps": 13, "percent_of_heat": 2.9}, {"branch": 2, "at": "q = (1/9, 1/7, 0)", "equivalent_wavevectors": 4, "frequency_cm-1": 33, "speed_km_per_s": 2.9, "lifetime_ps": 25, "percent_of_heat": 2.7}, {"branch": 1, "at": "q = (0, 1/7, 0)", "equivalent_wavevectors": 2, "frequency_cm-1": 20, "speed_km_per_s": 2.5, "lifetime_ps": 53, "percent_of_heat": 2.6}, {"branch": 2, "at": "q = (1/9, 0, 1/3)", "equivalent_wavevectors": 4, "frequency_cm-1": 40, "speed_km_per_s": 3.4, "lifetime_ps": 16, "percent_of_heat": 2.5}, {"branch": 1, "at": "q = (1/9, 0, 1/3)", "equivalent_wavevectors": 4, "frequency_cm-1": 39, "speed_km_per_s": 3.7, "lifetime_ps": 13, "percent_of_heat": 2.4}, {"branch": 5, "at": "q = (1/9, 1/7, 1/3)", "equivalent_wavevectors": 8, "frequency_cm-1": 80, "speed_km_per_s": 4.7, "lifetime_ps": 4.5, "percent_of_heat": 2.4}], "heat_capacity_weighted_anharmonic_linewidth_percent_of_frequency": 2.9, "cubic_forces_at_classical_thermal_displacements_percent_of_harmonic": 18, "four_phonon_percent_of_heat_carrying_phonons_scattering": 7, "tunnelling_percent_of_conductivity": 15}, "ground_state": {"method": "r²SCAN", "program": "dft", "energy_above_hull_meV_per_atom": 37, "magnetic_order": "none"}, "notes_on_the_results": {"notes": ["The conductivity would be 7% higher without four-phonon scattering, and unchanged in the relaxation-time approximation.", "Our own correction for the longest sound waves, which phono3py's mesh samples poorly, gives 14% of the conductivity.", "The grains' walls are taken to scatter every phonon. The conductivity in grains includes 0.61 W/(m K) of tunnelling, which was calculated again with the walls' scattering added to the modes' widths. The values by axis within one grain include tunnelling.", "Tunnelling isn't calculated again for the mean values without four-phonon scattering and with one isotope of each element, but is held at 0.60 W/(m K).", "By the fitted force constants, the lowest optical mode at Γ is 39 cm⁻¹, moving the atoms mostly along b, with 46% of its kinetic energy on F (13% on F3 and 12% on F2), 40% on Ga and 14% on Mg; and the lowest mode of the waves that double the cell, at q = (0, 0, 1/2), is 26 cm⁻¹, moving the atoms mostly along b, with 49% of its kinetic energy on F (11% on F3 and 11% on F2), 38% on Ga and 13% on Mg. Under 40 cm⁻¹ the fit can be off by tens of cm⁻¹, and can hide a weak instability. A mode can be low because its atoms are heavy, so these shares needn't show which atom is held most loosely.", "A separate calculation of its harmonic spectrum, by frozen waves, found no imaginary mode at its own wavevectors."]}, "run_times": {"this_property": ["Drawing of randomly displaced supercells: 3 s on 4 vCPUs (Intel Xeon).", "r²SCAN single point, 72 runs: from 6 s (84 atoms, 4 k-points) to 41 s (140 atoms, 2×2×2 k-mesh) on 16 vCPUs, summing to 20 min.", "r²SCAN single point, 2 runs (84 atoms, 3 k-points): 33 to 38 s each on 4 vCPUs (Intel Xeon).", "r²SCAN DFPT permittivity and Born charges with their ground state (28 atoms, 32 k-points, further k-points of its own for the field's response): 29 s on 16 vCPUs (Intel Xeon).", "phono3py and FourPhonon, phonon Boltzmann transport with three-phonon scattering and randomly sampled four-phonon processes, after a fit of force constants to given forces (28 atoms, 189 three-phonon q-points): 9.2 min on 16 vCPUs (AMD EPYC).", "Together these used 8.0 vCPU-hours."]}}